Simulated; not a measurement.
{"series": "Adsorption of MoO2Cl2 on NHx-ended nitrides", "what_changes": "the nitride", "about": "These values are gathered from the members' own records, and the series may have further members that aren't given here. A pair of members is compared in the methods that have both. The methods disagree on it if two put it in opposite orders, each by more than any stated margin, and it's otherwise too close to tell if one is within that margin. Signs are counted likewise. A percentage is null where the mean size is within the margin. Agreement between methods doesn't show that they're right.", "quantities": [{"quantity": "adsorption energy, in eV", "methods_and_checks": ["Plane-wave PAW DFT, with one adsorbate in a periodic slab's cell. A learned potential proposed the poses, r²SCAN+rVV10 relaxed the best, and the other functionals took its lowest structure, which they relaxed again on metals and left as it was elsewhere, so another form may be lower in them. Each value is for the lowest structure found in which the adsorbate stays whole, counted from the clean slab and the free adsorbate, and is negative for binding. A member that reacted in every start, or in effect in its lowest structure, is missing. Reactions weren't searched for and no barrier was calculated, so a member with no remark on a lower product may be only metastable too. Members can also differ in their cell, as each one's coverage shows, and unlike surfaces in their slab's thickness and in how fully they're ended."], "members": [{"member": "AlN(0001), with NH₂ on three in four of the top Al atoms and NH₃ on the rest", "note": "1.0 per nm²; Mo bonded to the surface's N at 1.77 Å, hydrogen-bonded, with 2 N–H bonds of the slab opened; its class is unchecked against measurements", "r²SCAN+rVV10": -0.87, "rev-vdW-DF2": -0.65, "RPBE-D3": -0.74, "HSE06-D3": -1.12, "ωB97M-V": -0.67}, {"member": "TiN(111), with a full layer of NH in the places of the next N", "note": "1.1 per nm²; hydrogen-bonded; its class is unchecked against measurements", "r²SCAN+rVV10": -1.15, "rev-vdW-DF2": -0.93, "vdW-DF2": -1.05}, {"member": "GaN(0001), with NH₂ on three in four of the top Ga atoms and NH₃ on the rest", "note": "1.0 per nm²; Mo bonded to the surface's N at 2.34 Å, hydrogen-bonded; its class is unchecked against measurements", "r²SCAN+rVV10": -0.68, "rev-vdW-DF2": -0.47, "RPBE-D3": -0.54, "HSE06-D3": -0.81, "ωB97M-V": -0.6}, {"member": "θ-TaN(0001), with a full layer of NH in the places of the next N", "note": "1.1 per nm²; no bond to the surface; counted from a magnetic state of the clean slab, 0.07 eV below its first in r²SCAN+rVV10; its class is unchecked against measurements", "r²SCAN+rVV10": -0.92, "rev-vdW-DF2": -0.75, "vdW-DF2": -0.84}], "agreement": {"margin": 0.05, "all methods": {"on_each_member's_sign": {"agree": 4, "disagree": 0}, "on_each_pair's_order": {"agree": 5, "disagree": 0, "too_close_to_tell": 1}}, "rev-vdW-DF2 against r²SCAN+rVV10": {"on_each_member's_sign": {"agree": 4, "disagree": 0}, "on_each_pair's_order": {"agree": 5, "disagree": 0, "too_close_to_tell": 1}, "mean_difference": 0.205, "mean_absolute_difference_as_percent_of_the_mean_size": 22.7, "mean_absolute_difference_in_changes_between_members_as_percent_of_their_mean_size": 11.0}, "RPBE-D3 against r²SCAN+rVV10": {"on_each_member's_sign": {"agree": 2, "disagree": 0}, "on_each_pair's_order": {"agree": 1, "disagree": 0}, "mean_difference": 0.135, "mean_absolute_difference_as_percent_of_the_mean_size": 17.4, "mean_absolute_difference_in_changes_between_members_as_percent_of_their_mean_size": 5.3}, "HSE06-D3 against r²SCAN+rVV10": {"on_each_member's_sign": {"agree": 2, "disagree": 0}, "on_each_pair's_order": {"agree": 1, "disagree": 0}, "mean_difference": -0.19, "mean_absolute_difference_as_percent_of_the_mean_size": 24.5, "mean_absolute_difference_in_changes_between_members_as_percent_of_their_mean_size": 63.2}, "ωB97M-V against r²SCAN+rVV10": {"on_each_member's_sign": {"agree": 2, "disagree": 0}, "on_each_pair's_order": {"agree": 1, "disagree": 0}, "mean_difference": 0.14, "mean_absolute_difference_as_percent_of_the_mean_size": 18.1, "mean_absolute_difference_in_changes_between_members_as_percent_of_their_mean_size": 63.2}, "vdW-DF2 against r²SCAN+rVV10": {"on_each_member's_sign": {"agree": 2, "disagree": 0}, "on_each_pair's_order": {"agree": 1, "disagree": 0}, "mean_difference": 0.09, "mean_absolute_difference_as_percent_of_the_mean_size": 8.7, "mean_absolute_difference_in_changes_between_members_as_percent_of_their_mean_size": 8.7}}}]}